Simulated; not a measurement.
{"series": "A film of polar (Pca2₁) Hf₀.₅Zr₀.₅O₂ (001), 8 cation planes thick, at the polar bulk's lattice, between two like electrodes, polarised upwards, with one O vacancy between cation planes 3 and 4, on a site that is threefold in the bulk", "what_changes": "both electrodes", "about": "These values are gathered from the members' own records, and the series may have further members that aren't given here. A pair of members is compared in the methods that have both. The methods disagree on it if two put it in opposite orders, each by more than any stated margin, and it's otherwise too close to tell if one is within that margin. Signs are counted likewise. A percentage is null where the mean size is within the margin. Agreement between methods doesn't show that they're right.", "quantities": [{"quantity": "the energy to make the defect, in eV, against half of O₂", "methods_and_checks": ["Each is a shorted, periodic stack at 0 K, relaxed in r²SCAN+rVV10 in VASP from one domain, with interfaces that the learned potential PET-MAD proposed. The other methods are single points on that structure. The electrodes are strained onto the film, by amounts and in cells that can differ between members. An alloy is one ordered arrangement. A stack with an electrode of pure Fe, Co or Ni has collinear spin, and any other has no spin, even if it's magnetic. A defect can trade electrons with the electrodes, and a charged one is then a sheet of charge, which can cost more than a dilute one would. These energies have no measured values to be checked against. Faces of nearly the same energy can have very different barriers, and the search can miss a lower one. Between HfO₂, Hf₀.₅Zr₀.₅O₂ and ZrO₂ on one electrode, beyond the usual shift between those films, 30% of the barriers differed by over 0.25 eV (14% of their mean), and the worst by 2.5 eV, which can reverse the change on switching. So such a difference may come from the face that was found, and not from the film or electrode."], "members": [{"member": "Mo(110)", "note": "There is one in 79 Å², and the emptied site is 5.8 Å above the bottom cation plane. Its cell has 79 Å², with an electrode strained by up to 3%. It has doubts on large moves of the atoms near its defect and a change in the film itself.", "r²SCAN+rVV10": 6.28, "PBEsol": 5.79, "LDA": 6.32, "RPBE": 5.15}, {"member": "Ti-ended TiN(111)", "note": "There is one in 79 Å², and the emptied site is 5.7 Å above the bottom cation plane. Its cell has 79 Å², with an electrode strained by up to 1%.", "r²SCAN+rVV10": 6.77, "PBEsol": 6.31, "LDA": 6.82, "RPBE": 5.73}], "agreement": {"margin": 0.05, "all methods": {"on_each_member's_sign": {"agree": 2, "disagree": 0}, "on_each_pair's_order": {"agree": 1, "disagree": 0}}, "PBEsol against r²SCAN+rVV10": {"on_each_member's_sign": {"agree": 2, "disagree": 0}, "on_each_pair's_order": {"agree": 1, "disagree": 0}, "mean_difference": -0.475, "mean_absolute_difference_as_percent_of_the_mean_size": 7.3, "mean_absolute_difference_in_changes_between_members_as_percent_of_their_mean_size": 6.1}, "LDA against r²SCAN+rVV10": {"on_each_member's_sign": {"agree": 2, "disagree": 0}, "on_each_pair's_order": {"agree": 1, "disagree": 0}, "mean_difference": 0.045, "mean_absolute_difference_as_percent_of_the_mean_size": 0.7, "mean_absolute_difference_in_changes_between_members_as_percent_of_their_mean_size": 2.0}, "RPBE against r²SCAN+rVV10": {"on_each_member's_sign": {"agree": 2, "disagree": 0}, "on_each_pair's_order": {"agree": 1, "disagree": 0}, "mean_difference": -1.08, "mean_absolute_difference_as_percent_of_the_mean_size": 16.6, "mean_absolute_difference_in_changes_between_members_as_percent_of_their_mean_size": 18.4}}}]}